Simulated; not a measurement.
{"material": "F-43m AlP(110) on Cmcm Sr₃Sn₂O₇(100)", "family": "junctions of semiconductors and insulators", "design": {"substrate": "Sr3Sn2O7", "film": "AlP", "fit": 1}, "method": "One abrupt interface between two stoichiometric slabs in vacuum, at 0 K, with the film strained to the substrate. Each crystal was relaxed beforehand in r²SCAN+rVV10 in VASP. The learned potential PET-MAD ranked its faces and endings, and with D3 chose the arrangement, and but for a ferromagnet set the film's thinning and inner displacements and each slab's far face, which DFT holds as they are. r²SCAN+rVV10 in our DFT code (PAW, 480 eV, dipole correction) relaxed up to 6 Å on each side of the interface, and the same atoms of each slab alone, for up to three pairs of endings. The values are those of the pair with the highest work of separation less what its two cuts cost in the potential. Band edges are those of the unstrained bulk crystals in HSE06, plus any spin–orbit shift from r²SCAN in VASP, lined up by the atoms' potentials in each slab's middle, and followed to the interface along any field there.", "check_against_measurements": {"summary": "The valence offsets were compared with published measurements on 103 pairs, whatever face was measured, and the conduction offsets on 40, many of them derived from measured gaps. They were 0.91 and 0.93 eV off (root mean square). Half of the valence offsets were within 0.38 eV, but 19 missed by over 1 eV, and the worst by 3.9 eV. Sorted afterwards, those with a face that is said to be made neutral by a partly filled plane, or with a warning of a field, did no better than predicting no change, and those with a gap of over 6 eV were about 1.2 eV off. The work and the dipole are unchecked. About a fifth of the library was added after this comparison: most of its magnets, ordered alloys and semimetals, every crystal of over 24 atoms, and those with Pr, Nd or a noble gas.", "properties": {"valence offset": {"bar": "missed, with a mean error in a change of 0.92 eV, against a bar of 0.35 and 1.76 for predicting no change", "least_change_taken_as_resolved": "0.95 eV"}, "conduction offset": {"bar": "missed, with a mean error in a change of 0.70 eV, against a bar of 0.35 and 1.42 for predicting no change", "least_change_taken_as_resolved": "0.95 eV"}}}, "known_limit": "Our DFT code often warns that a k-mesh, which is shifted off Γ, lacks the crystal's symmetry. For 107 bulk crystals with that warning, the HSE06 gaps were within 0.1 eV of VASP's. Its effect on the slabs is untested.", "warnings": ["Nothing tests whether the two crystals would react, or whether this interface could be grown. Other faces, endings or oxygen contents can give very different values."], "substrate": {"formula": "Sr3Sn2O7", "space_group": "Cmcm", "lattice_lengths_A": [20.533, 5.791, 5.709], "face": "(100)", "cells_in_the_ending": 1, "outer_planes_before_relaxing": "Sr₂O₂, Sn₂O₂ at 1.9 Å, O₂ at 2.3 Å", "hse06_gap_eV": 4.13, "spin_orbit_coupling_included": true, "bare_ionisation_energy_eV": 5.35, "bare_electron_affinity_eV": 1.22}, "film": {"formula": "AlP", "space_group": "F-43m", "lattice_lengths_A": [5.464, 5.464, 5.464], "face": "(110)", "cells_in_the_ending": 1, "outer_planes_before_relaxing": "AlP, AlP at 1.9 Å", "hse06_gap_eV": 2.27, "spin_orbit_coupling_included": false, "bare_ionisation_energy_eV": 6.42, "bare_electron_affinity_eV": 4.15}, "fit": "3 cells of AlP(110) on 2 of Sr₃Sn₂O₇(100), with [001] along [001], in 66.1 Å² and 156 atoms; the film is strained by +4.5% and −0.1% in the plane and −1.4% along its normal", "values": {"valence_offset_eV": 2.32, "conduction_offset_eV": 0.45, "work_of_separation_J_per_m2": 0.83, "shortest_distance_across_A": 1.83, "interface_dipole_eV": 3.38, "alignment": "staggered (type II), with the lower conduction edge in Sr₃Sn₂O₇ and the higher valence edge in AlP"}, "standard_errors": {}, "definitions": {"valence_offset_eV": "The film's valence edge less the substrate's.", "conduction_offset_eV": "The film's conduction edge less the substrate's.", "work_of_separation_J_per_m2": "The energy to part the interface into two relaxed slabs, with the film still strained.", "shortest_distance_across_A": "The shortest distance between an atom of the substrate and one of the film.", "interface_dipole_eV": "How far joining raises the film's levels against the substrate's, from where a common vacuum level puts them."}, "search": ["the learned potential PET-MAD, with D3's dispersion, relaxed 32 placings, and has a work of separation of 0.91 J/m² for this one", "Sr₃Sn₂O₇ ends, before relaxing and in one cell of its face, in Sr₂O₂, Sn₂O₂ at 1.9 Å, O₂ at 2.3 Å", "AlP ends, before relaxing and in one cell of its face, in AlP, AlP at 1.9 Å"], "other_endings": [], "bonding": "shortest distance across 1.83 Å (Al–O, the film's atom first); contacts within 1.17 times their covalent radii and 0.7 Å of both atoms' shortest: Al–O 3.0 per nm² at 1.83 Å, P–Sr 7.6 per nm² at 2.91–3.41 Å, Al–Sr 1.5 per nm² at 3.24 Å", "structure": {"cell_A": [[5.709, 0.0, 0.0], [0.0, 11.582, 0.0], [0.0, 0.0, 51.2]], "symbols": "O O Sr Sr O O Sn Sn O O Sr Sr O O O O Sn Sn O O Sr Sr O O O O Sr Sr O O Sn Sn O O Sr Sr O O O O Sn Sn O O Sr Sr O O O O Sr Sr O O Sn Sn O O Sr Sr O O O O Sn Sn O O Sr Sr O O O O Sr Sr O O Sn Sn O O Sr Sr O O O O Sn Sn O O Sr Sr O O Al P Al P Al P Al P Al P Al P Al P Al P Al P Al P Al P Al P Al P Al P Al P Al P Al P Al P Al P Al P Al P Al P Al P Al P Al P Al P Al P Al P Al P Al P", "substrate_atoms": 96, "positions_from_the_learned_potential_A": [[1.44, 1.78, 6.7], [4.27, 4.01, 6.7], [1.43, 4.23, 6.92], [4.27, 1.55, 6.92], [2.85, 11.57, 8.46], [5.7, 0.0, 8.44], [1.43, 1.44, 8.7], [4.28, 4.35, 8.7], [2.86, 2.89, 9.02], [0.01, 2.9, 9.01], [4.28, 1.47, 10.73], [1.43, 4.32, 10.73], [4.28, 4.74, 10.72], [1.42, 1.05, 10.72], [2.85, 2.9, 12.44], [0.0, 2.9, 12.44], [4.28, 4.35, 12.73], [1.43, 1.44, 12.73], [2.85, 0.0, 12.98], [0.0, 0.0, 12.98], [4.28, 1.51, 14.55], [1.43, 4.28, 14.55], [4.28, 4.03, 14.76], [1.43, 1.76, 14.76], [1.43, 4.65, 16.93], [4.28, 1.14, 16.93], [1.43, 1.39, 17.14], [4.28, 4.41, 17.14], [2.85, 2.9, 18.72], [0.0, 2.9, 18.72], [1.43, 4.34, 18.96], [4.28, 1.45, 18.96], [2.85, 0.0, 19.25], [0.0, 0.0, 19.25], [4.24, 4.37, 20.94], [1.44, 1.43, 20.98], [4.21, 1.87, 21.0], [1.55, 3.98, 21.07], [2.92, 5.78, 23.08], [5.64, 5.74, 22.59], [4.3, 1.44, 23.0], [1.4, 4.31, 23.11], [2.9, 2.85, 23.5], [0.05, 2.76, 23.32], [4.31, 4.43, 24.88], [1.4, 1.17, 24.93], [4.66, 0.84, 25.35], [1.01, 4.81, 24.97], [1.44, 7.57, 6.7], [4.27, 9.8, 6.7], [1.43, 10.02, 6.92], [4.27, 7.35, 6.92], [2.85, 5.78, 8.46], [5.7, 5.8, 8.44], [1.43, 7.23, 8.7], [4.28, 10.14, 8.7], [2.86, 8.68, 9.02], [0.01, 8.69, 9.01], [4.28, 7.26, 10.73], [1.43, 10.12, 10.73], [4.28, 10.53, 10.72], [1.42, 6.84, 10.72], [2.85, 8.69, 12.44], [0.0, 8.69, 12.44], [4.28, 10.14, 12.73], [1.43, 7.23, 12.73], [2.85, 5.79, 12.98], [0.0, 5.79, 12.98], [4.28, 7.3, 14.55], [1.43, 10.07, 14.55], [4.28, 9.82, 14.76], [1.43, 7.55, 14.76], [1.43, 10.44, 16.93], [4.28, 6.93, 16.93], [1.43, 7.18, 17.14], [4.28, 10.2, 17.14], [2.85, 8.69, 18.72], [0.0, 8.69, 18.72], [1.43, 10.13, 18.96], [4.28, 7.24, 18.96], [2.85, 5.79, 19.25], [0.0, 5.79, 19.25], [4.26, 10.12, 20.91], [1.45, 7.21, 20.99], [4.11, 7.57, 20.95], [1.58, 9.77, 20.96], [2.86, 0.03, 22.86], [5.66, 11.53, 22.6], [4.32, 7.23, 22.92], [1.45, 10.09, 22.94], [2.91, 8.64, 23.25], [0.09, 8.56, 22.92], [4.45, 10.05, 24.63], [1.45, 7.32, 24.98], [4.75, 7.6, 25.42], [1.2, 10.29, 24.88], [1.16, 2.31, 43.9], [0.04, 0.38, 44.5], [4.42, 0.38, 42.54], [3.01, 2.31, 42.47], [1.55, 2.31, 40.55], [0.13, 0.38, 40.58], [4.42, 0.38, 38.66], [3.0, 2.31, 38.66], [1.56, 2.31, 36.76], [0.15, 0.38, 36.76], [4.42, 0.38, 34.86], [3.0, 2.31, 34.86], [1.56, 2.31, 32.95], [0.15, 0.38, 32.95], [4.45, 0.35, 30.97], [3.0, 2.29, 31.08], [1.52, 2.26, 29.21], [0.12, 0.38, 28.98], [4.25, 0.56, 27.08], [2.86, 2.42, 27.31], [1.16, 6.17, 43.9], [0.04, 4.24, 44.5], [4.42, 4.24, 42.54], [3.01, 6.17, 42.47], [1.55, 6.17, 40.55], [0.13, 4.24, 40.58], [4.42, 4.24, 38.66], [3.0, 6.17, 38.66], [1.56, 6.17, 36.76], [0.15, 4.24, 36.76], [4.42, 4.24, 34.86], [3.0, 6.17, 34.86], [1.56, 6.17, 32.95], [0.15, 4.24, 32.95], [4.37, 4.24, 31.16], [3.01, 6.2, 31.09], [1.52, 6.22, 29.23], [0.18, 4.24, 29.33], [3.96, 4.24, 28.12], [2.91, 6.1, 27.38], [1.16, 10.03, 43.9], [0.04, 8.1, 44.5], [4.42, 8.1, 42.54], [3.01, 10.03, 42.47], [1.55, 10.03, 40.55], [0.13, 8.1, 40.58], [4.42, 8.1, 38.66], [3.0, 10.03, 38.66], [1.56, 10.03, 36.76], [0.15, 8.1, 36.76], [4.42, 8.1, 34.86], [3.0, 10.03, 34.86], [1.56, 10.03, 32.95], [0.15, 8.1, 32.95], [4.44, 8.14, 30.98], [2.97, 10.04, 31.02], [1.6, 10.04, 29.03], [0.15, 8.12, 29.02], [4.32, 7.92, 27.12], [3.14, 10.01, 27.28]], "relaxed_positions_A": [[1.44, 1.78, 6.7], [4.27, 4.01, 6.7], [1.43, 4.23, 6.92], [4.27, 1.55, 6.92], [2.85, 11.57, 8.46], [5.7, 0.0, 8.44], [1.43, 1.44, 8.7], [4.28, 4.35, 8.7], [2.86, 2.89, 9.02], [0.01, 2.9, 9.01], [4.28, 1.47, 10.73], [1.43, 4.32, 10.73], [4.28, 4.74, 10.72], [1.42, 1.05, 10.72], [2.85, 2.9, 12.44], [0.0, 2.9, 12.44], [4.28, 4.35, 12.73], [1.43, 1.44, 12.73], [2.85, 0.0, 12.98], [0.0, 0.0, 12.98], [4.28, 1.51, 14.55], [1.43, 4.28, 14.55], [4.28, 4.03, 14.76], [1.43, 1.76, 14.76], [1.43, 4.65, 16.93], [4.28, 1.14, 16.93], [1.43, 1.39, 17.14], [4.28, 4.41, 17.14], [2.85, 2.9, 18.72], [0.0, 2.9, 18.72], [1.43, 4.34, 18.96], [4.28, 1.45, 18.96], [2.85, 0.0, 19.25], [0.0, 0.0, 19.25], [4.21, 4.36, 20.96], [1.41, 1.45, 21.01], [4.23, 1.86, 20.99], [1.55, 4.01, 21.05], [2.81, 5.9, 23.05], [5.55, 5.65, 22.63], [4.32, 1.43, 23.01], [1.41, 4.31, 23.1], [3.03, 2.96, 23.42], [0.21, 2.62, 23.22], [4.32, 4.49, 24.91], [1.44, 1.17, 24.94], [4.64, 0.88, 25.26], [1.03, 4.77, 24.97], [1.44, 7.57, 6.7], [4.27, 9.8, 6.7], [1.43, 10.02, 6.92], [4.27, 7.35, 6.92], [2.85, 5.78, 8.46], [5.7, 5.8, 8.44], [1.43, 7.23, 8.7], [4.28, 10.14, 8.7], [2.86, 8.68, 9.02], [0.01, 8.69, 9.01], [4.28, 7.26, 10.73], [1.43, 10.12, 10.73], [4.28, 10.53, 10.72], [1.42, 6.84, 10.72], [2.85, 8.69, 12.44], [0.0, 8.69, 12.44], [4.28, 10.14, 12.73], [1.43, 7.23, 12.73], [2.85, 5.79, 12.98], [0.0, 5.79, 12.98], [4.28, 7.3, 14.55], [1.43, 10.07, 14.55], [4.28, 9.82, 14.76], [1.43, 7.55, 14.76], [1.43, 10.44, 16.93], [4.28, 6.93, 16.93], [1.43, 7.18, 17.14], [4.28, 10.2, 17.14], [2.85, 8.69, 18.72], [0.0, 8.69, 18.72], [1.43, 10.13, 18.96], [4.28, 7.24, 18.96], [2.85, 5.79, 19.25], [0.0, 5.79, 19.25], [4.23, 10.1, 20.9], [1.45, 7.19, 21.02], [4.15, 7.55, 20.95], [1.58, 9.77, 20.94], [2.78, 0.12, 22.86], [5.58, 11.44, 22.56], [4.33, 7.24, 22.95], [1.44, 10.1, 22.92], [2.99, 8.73, 23.17], [0.18, 8.47, 22.92], [4.46, 10.06, 24.61], [1.46, 7.33, 24.96], [4.7, 7.54, 25.31], [1.17, 10.28, 24.84], [1.2, 2.32, 43.86], [0.08, 0.39, 44.46], [4.46, 0.39, 42.5], [3.05, 2.32, 42.42], [1.59, 2.32, 40.5], [0.17, 0.39, 40.54], [4.46, 0.39, 38.62], [3.04, 2.32, 38.62], [1.6, 2.32, 36.72], [0.19, 0.39, 36.72], [4.46, 0.39, 34.82], [3.04, 2.32, 34.82], [1.6, 2.32, 32.91], [0.19, 0.39, 32.91], [4.49, 0.35, 30.93], [3.05, 2.28, 31.03], [1.56, 2.26, 29.16], [0.16, 0.38, 28.91], [4.27, 0.57, 27.02], [2.91, 2.45, 27.25], [1.2, 6.18, 43.86], [0.08, 4.25, 44.46], [4.46, 4.25, 42.5], [3.05, 6.18, 42.42], [1.59, 6.18, 40.5], [0.17, 4.25, 40.54], [4.46, 4.25, 38.62], [3.04, 6.18, 38.62], [1.6, 6.18, 36.72], [0.19, 4.25, 36.72], [4.46, 4.25, 34.82], [3.04, 6.18, 34.82], [1.6, 6.18, 32.91], [0.19, 4.25, 32.91], [4.41, 4.24, 31.12], [3.05, 6.21, 31.05], [1.56, 6.23, 29.2], [0.24, 4.24, 29.28], [4.0, 4.24, 28.12], [2.93, 6.08, 27.33], [1.2, 10.04, 43.86], [0.08, 8.11, 44.46], [4.46, 8.11, 42.5], [3.05, 10.04, 42.42], [1.59, 10.04, 40.5], [0.17, 8.11, 40.54], [4.46, 8.11, 38.62], [3.04, 10.04, 38.62], [1.6, 10.04, 36.72], [0.19, 8.11, 36.72], [4.46, 8.11, 34.82], [3.04, 10.04, 34.82], [1.6, 10.04, 32.91], [0.19, 8.11, 32.91], [4.48, 8.15, 30.94], [3.0, 10.04, 30.98], [1.64, 10.04, 28.98], [0.18, 8.12, 28.95], [4.32, 7.91, 27.06], [3.18, 10.01, 27.22]], "largest_force_eV_per_A": 0.077}, "run_times": ["structure search with the learned potential PET-MAD and D3 (156 atoms): 225 s on 16 vCPUs (AMD EPYC).", "r²SCAN+rVV10 potentials and edges of a bulk crystal in our DFT code, 2 runs (2 to 24 atoms): 11 to 12 s each on 16 vCPUs (AMD EPYC).", "HSE06 band edges of a bulk crystal in our DFT code (24 atoms): 8 s on 60 vCPUs (AMD EPYC).", "HSE06 band edges of a bulk crystal in our DFT code (2 atoms): 4 s on 16 vCPUs (AMD EPYC).", "r²SCAN+rVV10 relaxation of a slab in our DFT code, 3 runs (60 to 156 atoms): 22 to 556 s each on 16 vCPUs (AMD EPYC).", "r²SCAN+rVV10 single point of a slab in our DFT code, 3 runs (60 to 156 atoms): 15 to 162 s each on 16 vCPUs (AMD EPYC, Intel Xeon)."]}